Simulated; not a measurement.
{"formula": "VAsO4", "space_group": "Pnna", "property": "effective masses", "method": {"name": "r²SCAN without spin–orbit coupling or phonons, as the bare bands' conductivity masses, averaged over each edge's carriers at 300 K", "program": "The DFT code and BoltzTraP2 26.3.1", "known_error": "In our tests against HSE06 with spin–orbit coupling, r²SCAN's mean masses were 8% off for the electrons of 12 semiconductors and 13% off for the holes of nine, which were mostly too light."}, "notes": ["A carrier's mass is the harmonic mean over directions.", "The distance to the next band is the least at one k-point, among the states within 0.1 eV of the edge.", "Coordinates of k are in the reciprocal axes of the conventional cell.", "The remaining notes are on the crystal's structure and ground state.", "The gap in r²SCAN is typically 20 to 30% too narrow, by our tests."], "structure": {"cell": {"a": 5.363, "b": 11.199, "c": 4.777}, "sites": [["V", "4d", 0.1579, 0.25, 0.25], ["As", "4c", 0.25, 0, 0.6595], ["O", "8e", 0.0839, 0.0937, 0.4117], ["O", "8e", 0.154, 0.7029, 0.4995]], "relaxed_in": "r²SCAN", "starting_structure": "a guess, made by putting other elements into a known structure and scaling its cell"}, "values": {"electron_mass_mₑ": 2.6, "electron_masses_by_direction_mₑ": {"along b": 2.2, "along c": 2.7, "along a": 2.9}, "electron_density_of_states_mass_mₑ": 3.8, "effective_density_of_conduction_states_at_300_K_per_cm3": 1.8e+20, "conduction_bottom_at": "near k = (0.5, 0.17, 0.5)", "distance_to_the_next_conduction_band_eV": 0.0, "hole_mass_mₑ": 2.6, "hole_masses_by_direction_mₑ": {"along a": 1.8, "along c": 3.1, "along b": 4.0}, "hole_density_of_states_mass_mₑ": 4.3, "effective_density_of_valence_states_at_300_K_per_cm3": 2.2e+20, "valence_top_at": "near k = (0, 0, 0.2)", "distance_to_the_next_valence_band_eV": 0.0}, "ground_state": {"method": "r²SCAN", "program": "dft", "energy_above_hull_meV_per_atom": 44, "magnetic_order": "none"}, "run_times": {"this_property": ["r²SCAN single point with band energies, 6 runs (24 atoms, 32 k-points): from 12 s (bands at 42 k-points) to 37 s (bands at 320 k-points) on 16 vCPUs (AMD EPYC), summing to 2.2 min.", "r²SCAN single point with band energies (24 atoms, 32 k-points, bands at 2 k-points): 12 s on 4 vCPUs (AMD EPYC).", "BoltzTraP2, band interpolation and Boltzmann transport (24 atoms, 9 bands, 623 irreducible k-points): 16 s on 4 vCPUs (Intel Xeon).", "Together these used 37 vCPU-minutes."]}}